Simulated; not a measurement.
{"material": "P4/mmm SrNb₄O₆(001) on F-43m HoNiSb(100)", "family": "metals on semiconductors and insulators", "design": {"substrate": "HoNiSb", "film": "SrNb4O6", "fit": 1}, "method": "One abrupt interface between two stoichiometric slabs in vacuum, at 0 K, with the film strained to the substrate. Indices are on the axes of each space group's standard setting. Each crystal was relaxed beforehand in r²SCAN+rVV10 in VASP. The learned potential PET-MAD ranked its faces and endings, and with D3 chose the arrangement, and but for magnetic metals and some other magnets set the film's thinning and inner displacements and each slab's far face, which DFT holds as they are. r²SCAN+rVV10 in our DFT code (PAW, 480 eV, dipole correction) relaxed up to 6 Å on each side of the interface, and the same atoms of each slab alone, for up to three pairs of endings. The values are those of the pair with the highest work of separation less the cost of its two cuts, which is the potential's less what the bare slabs gain in DFT. Band edges are those of the unstrained bulk crystals in HSE06, plus any spin–orbit shift from r²SCAN in VASP, lined up by the atoms' potentials in each slab's middle, and followed to the interface along any field there.", "check_against_measurements": {"summary": "The barriers were compared with published measurements on 249 pairs, whatever face was measured and with a pair's two barriers related by its measured gap, and were 0.45 eV off for electrons and 0.53 for holes (root mean square), with the largest misses on wide gaps. Their differences between two substrates under one metal beat predicting none, though for electrons only narrowly without the gaps of over 5 eV, but those between two metals on one substrate didn't: they were 0.44 eV off against 0.38, though 70% of those measured at 0.2 eV or more had the right sign. The works were compared with those of 62 pairs, mostly from liquid drops on ceramics or glass and then raised by 28% (the median by which the solid metals' calculated surface energies exceed their liquids' measured surface tensions), and were 0.76 J/m² too high on average, most of all on nitrides, SiC and diamond, and their differences were worse than predicting none (1.04 against 0.54 J/m²). The dipole is unchecked. Where two metals' barriers were calculated to differ by 0.65 eV or more, the measured difference was typically a third of that, so a ranking of metals is the calculation's, and may not hold in real contacts. The 25 electron barriers that were calculated at 0.6 eV or less, with 1.5 eV or more for holes, were 0.5 eV too low on average. About a fifth of the library was added after this comparison: most of its magnets, ordered alloys and semimetals, every crystal of over 24 atoms, and those with Pr, Nd or a noble gas. Eleven electron barriers with those metals, seven of them Cr's, were then 0.77 eV off, or 0.43 without Cr on BN, which was 2.2 eV too low. Three more were stopped unfinished.", "properties": {"electron barrier": {"bar": "missed, with an error in a change of substrate of 0.63 eV, against a bar of 0.40 and 1.31 for predicting no change", "least_change_taken_as_resolved": "0.65 eV"}, "hole barrier": {"bar": "missed, with an error in a change of substrate of 0.80 eV, against a bar of 0.40 and 1.71 for predicting no change", "least_change_taken_as_resolved": "0.8 eV"}}, "failed": {"a barrier's change between two metals on one substrate": "an error of 0.44 eV, against a bar of 0.40 and 0.38 for predicting no change", "work of separation": "an error in a change of 1.04 J/m², against a bar of 0.45 and 0.54 for predicting no change"}}, "known_limit": "Against measurements of liquid metals on crystals with a gap, this method's works of separation did worse than predicting no change. They are those of ideal, clean faces, and can be many times the measured ones, above all on diamond, SiC and nitrides. Where our DFT code holds a lanthanide's 4f shell in the core, it uses pslibrary's PAW files with an added f projector. That projector was set by agreement with VASP, so a repeat in VASP isn't wholly independent.", "warnings": ["The 4f electrons of Ho are held in the core, as for a trivalent atom, by pslibrary's PAW files with an added f projector that was set by agreement with VASP.", "Nothing tests how far the two crystals would react in time, or whether this interface could be grown. Other faces, endings or oxygen contents can give very different values."], "caution": "Some of these results are doubtful; see the notes after them.", "substrate": {"formula": "HoNiSb", "space_group": "F-43m", "lattice_lengths_A": [6.273, 6.273, 6.273], "face": "(100)", "cells_in_the_ending": 2, "outer_planes_before_relaxing": "Ni, Ho₂Sb₂ at 1.6 Å", "on_the_relaxed_bare_face": "each element's outermost atom lies at a depth of 0.0 Å for Ni, 1.1 Å for Sb and 1.1 Å for Ho", "hse06_gap_eV": 0.41, "r2scan_rvv10_gap_without_spin_orbit_coupling_eV": 0.39, "spin_orbit_coupling_included": true, "bare_ionisation_energy_eV": 3.88, "bare_electron_affinity_eV": 3.47}, "film": {"formula": "SrNb4O6", "space_group": "P4/mmm", "lattice_lengths_A": [4.162, 4.162, 16.19], "face": "(001)", "cells_in_the_ending": 1, "outer_planes_before_relaxing": "NbO₂, Nb₂O at 2.2 Å", "on_the_relaxed_bare_face": "each element's outermost atom lies at a depth of 0.0 Å for O, 0.1 Å for Nb and 10.5 Å for Sr", "note": "The lattice lengths are the unstrained crystal's, and the bare levels the strained film's.", "bare_work_function_eV": 2.91}, "fit": "5 cells of SrNb₄O₆(001) on 4 of HoNiSb(100), with [2-10] along [01-1], in 78.7 Å² and 206 atoms; the film is strained by −4.7% and −4.7% in the plane and +2.8% along its normal", "values": {"electron_barrier_eV": 0.15, "hole_barrier_eV": 0.27, "work_of_separation_J_per_m2": 1.34, "shortest_distance_across_A": 1.87, "interface_dipole_eV": -0.71}, "standard_errors": {}, "definitions": {"electron_barrier_eV": "The substrate's conduction edge less the Fermi level.", "hole_barrier_eV": "The Fermi level less the substrate's valence edge.", "work_of_separation_J_per_m2": "The energy to part the interface into two relaxed slabs, with the film still strained.", "shortest_distance_across_A": "The shortest distance between an atom of the substrate and one of the film.", "interface_dipole_eV": "How far joining raises the film's levels against the substrate's, from where a common vacuum level puts them."}, "search": ["the learned potential PET-MAD, with D3's dispersion, relaxed 32 placings of 2 pairs of endings, and has a work of separation of 1.34 J/m² for this one", "HoNiSb(100) is made neutral by a partly filled outer plane, and ends, before relaxing and in 2 cells of its face, in Ni, Ho₂Sb₂ at 1.6 Å", "SrNb₄O₆ ends, before relaxing and in one cell of its face, in NbO₂, Nb₂O at 2.2 Å", "the potential has no spin, and was given Y in place of Ho"], "other_endings": ["in the same DFT with SrNb₄O₆ ending in SrO, NbO₂ at 2.0 Å, which ranks 0.27 J/m² behind: electron barrier 0.07 eV, hole barrier 0.35 eV, dipole −1.21 eV and work of separation 1.09 J/m², with a bare work function of 2.33 eV for SrNb₄O₆ and O–Ni nearest across (its joined cell's furthest atom, of Ni, moved 0.77 Å)"], "bonding": "shortest distance across 1.87 Å (O–Ni, the film's atom first); contacts within 1.17 times their covalent radii and 0.7 Å of both atoms' shortest: O–Ni 2.5 per nm² at 1.87–1.89 Å, O–Ho 2.5 per nm² at 2.88–2.89 Å, Nb–Sb 2.5 per nm² at 3.20–3.21 Å, Nb–Ho 5.1 per nm² at 3.30–3.54 Å", "structure": {"cell_A": [[0.0, 8.871, 0.0], [-8.871, 0.0, 0.0], [0.0, 0.0, 56.0]], "symbols": "Ni Ho Sb Ho Sb Ni Ni Ho Sb Ho Sb Ni Ni Ho Sb Ho Sb Ni Ni Ho Sb Ho Sb Ni Ni Ho Sb Ho Sb Ni Ni Ho Sb Ho Sb Ni Ni Ho Sb Ho Sb Ni Ni Ho Sb Ho Sb Ni Ni Ho Sb Ho Sb Ni Ni Ho Sb Ho Sb Ni Ni Ho Sb Ho Sb Ni Ni Ho Sb Ho Sb Ni Ni Ho Sb Ho Sb Ni Ni Ho Sb Ho Sb Ni Ni Ho Sb Ho Sb Ni Ni Ho Sb Ho Sb Ni Sr O Nb O O O Sr O O Nb Nb Nb O Nb O O O Nb Nb Nb O O Sr O Nb O O O Sr O O Nb Nb Nb O Nb O O O Nb Nb Nb O O Sr O Nb O O O Sr O O Nb Nb Nb O Nb O O O Nb Nb Nb O O Sr O Nb O O O Sr O O Nb Nb Nb O Nb O O O Nb Nb Nb O O Sr O Nb O O O Sr O O Nb Nb Nb O Nb O O O Nb Nb Nb O O", "substrate_atoms": 96, "positions_from_the_learned_potential_A": [[-8.87, 6.66, 7.54], [-2.3, 6.66, 8.74], [-0.0, 4.45, 8.71], [-2.13, 2.22, 8.74], [-0.0, 8.86, 8.7], [-2.22, 4.44, 10.32], [-6.65, 4.44, 10.32], [-4.44, 4.43, 11.89], [-2.21, 2.22, 11.89], [-0.0, 4.44, 11.89], [-2.23, 6.65, 11.89], [-0.0, 6.65, 13.47], [0.0, 2.22, 13.47], [-6.65, 2.22, 15.04], [-0.0, 4.44, 15.04], [-2.22, 2.22, 15.04], [-8.87, 0.0, 15.04], [-2.22, 4.44, 16.6], [-6.65, 4.44, 16.6], [-0.0, 0.0, 18.17], [-2.22, 2.22, 18.17], [0.0, 4.44, 18.17], [-6.65, 2.22, 18.17], [-0.0, 6.65, 19.74], [0.0, 2.22, 19.74], [-2.22, 6.65, 21.31], [-8.87, 4.44, 21.31], [-2.22, 2.22, 21.31], [-4.44, 4.44, 21.31], [-2.22, 4.44, 22.88], [-6.65, 4.44, 22.88], [-0.0, 0.0, 24.44], [-2.22, 2.22, 24.44], [0.0, 4.44, 24.44], [-6.65, 2.22, 24.44], [-8.87, 6.65, 26.01], [-8.87, 2.22, 26.01], [-6.67, 2.22, 27.57], [-0.01, 4.45, 27.63], [-6.65, 6.66, 27.57], [-8.87, 8.85, 27.63], [-2.21, 4.44, 29.19], [-6.69, 4.45, 29.17], [-0.03, 8.68, 30.92], [-2.12, 2.21, 30.66], [-8.84, 4.62, 30.92], [-2.31, 6.62, 30.7], [-0.01, 2.21, 31.98], [-4.43, 2.22, 7.54], [-6.74, 2.22, 8.74], [-4.44, 0.01, 8.71], [-6.57, 6.66, 8.74], [-4.44, 4.43, 8.7], [-6.65, 0.0, 10.32], [-2.22, 0.0, 10.32], [-0.0, 8.87, 11.89], [-6.65, 6.65, 11.89], [-4.44, 0.01, 11.89], [-6.66, 2.22, 11.89], [-4.44, 2.22, 13.47], [-4.44, 6.65, 13.47], [-2.22, 6.65, 15.04], [-4.44, 0.0, 15.04], [-6.65, 6.65, 15.04], [-4.44, 4.44, 15.04], [-6.65, 0.0, 16.6], [-2.22, 0.0, 16.6], [-4.44, 4.44, 18.17], [-6.65, 6.65, 18.17], [-4.44, 0.0, 18.17], [-2.22, 6.65, 18.17], [-4.44, 2.22, 19.74], [-4.44, 6.65, 19.74], [-6.65, 2.22, 21.31], [-4.44, 0.0, 21.31], [-6.65, 6.65, 21.31], [-8.87, 0.0, 21.31], [-6.65, 0.0, 22.88], [-2.22, 0.0, 22.88], [-4.44, 4.44, 24.44], [-6.65, 6.65, 24.44], [-4.44, 0.0, 24.44], [-2.22, 6.65, 24.44], [-4.44, 2.22, 26.01], [-4.44, 6.65, 26.01], [-2.22, 6.65, 27.57], [-4.44, 0.01, 27.62], [-2.21, 2.22, 27.57], [-4.44, 4.43, 27.61], [-6.66, 8.87, 29.19], [-2.19, 8.85, 29.17], [-4.5, 4.26, 30.79], [-6.57, 6.69, 30.69], [-4.37, 0.17, 30.8], [-6.75, 2.22, 30.66], [-4.44, 6.65, 31.98], [-8.0, 0.44, 48.24], [-5.34, 8.4, 48.46], [-5.34, 8.42, 46.44], [-6.23, 1.32, 46.45], [-7.12, 7.53, 46.46], [-5.34, 8.41, 44.45], [-8.0, 0.43, 44.27], [-6.23, 1.32, 42.44], [-7.11, 7.53, 42.44], [-5.34, 8.42, 42.29], [-6.22, 1.32, 40.27], [-7.11, 7.53, 40.28], [-8.0, 0.43, 40.17], [-5.34, 8.42, 38.12], [-6.23, 1.32, 38.12], [-7.11, 7.53, 38.11], [-8.02, 0.42, 36.13], [-6.24, 1.32, 35.91], [-7.16, 7.51, 35.9], [-5.39, 8.41, 33.9], [-6.26, 1.29, 33.85], [-7.13, 7.54, 33.85], [-4.45, 2.22, 48.24], [-1.8, 1.31, 48.46], [-1.79, 1.32, 46.44], [-2.68, 3.09, 46.45], [-3.57, 0.43, 46.46], [-1.8, 1.31, 44.45], [-4.45, 2.21, 44.27], [-2.68, 3.09, 42.44], [-3.56, 0.43, 42.44], [-1.79, 1.32, 42.29], [-2.68, 3.09, 40.27], [-3.56, 0.43, 40.28], [-4.45, 2.21, 40.17], [-1.79, 1.31, 38.1], [-2.68, 3.09, 38.11], [-3.57, 0.44, 38.08], [-4.45, 2.21, 36.13], [-2.67, 3.08, 35.91], [-3.58, 0.43, 35.83], [-1.86, 1.34, 33.73], [-2.64, 3.13, 33.85], [-3.62, 0.46, 33.68], [-6.22, 5.76, 48.24], [-3.57, 4.85, 48.46], [-3.56, 4.87, 46.44], [-4.45, 6.64, 46.45], [-5.34, 3.98, 46.46], [-3.57, 4.86, 44.45], [-6.22, 5.76, 44.27], [-4.45, 6.64, 42.44], [-5.34, 3.98, 42.44], [-3.56, 4.87, 42.29], [-4.45, 6.64, 40.27], [-5.34, 3.98, 40.28], [-6.23, 5.75, 40.17], [-3.57, 4.86, 38.12], [-4.45, 6.64, 38.11], [-5.34, 3.98, 38.08], [-6.24, 5.74, 36.14], [-4.45, 6.64, 35.94], [-5.33, 3.98, 35.84], [-3.51, 4.88, 33.9], [-4.45, 6.64, 33.86], [-5.29, 3.96, 33.69], [-2.67, 7.54, 48.24], [-0.02, 6.63, 48.46], [-0.02, 6.64, 46.44], [-0.9, 8.42, 46.45], [-1.79, 5.76, 46.46], [-0.02, 6.64, 44.45], [-2.67, 7.53, 44.27], [-0.9, 8.41, 42.44], [-1.79, 5.76, 42.44], [-0.01, 6.64, 42.29], [-0.9, 8.41, 40.27], [-1.79, 5.76, 40.28], [-2.68, 7.53, 40.17], [-0.02, 6.64, 38.12], [-0.91, 8.41, 38.07], [-1.8, 5.75, 38.11], [-2.67, 7.55, 36.14], [-0.92, 8.44, 35.76], [-1.74, 5.78, 35.9], [-0.02, 6.65, 33.79], [-0.86, 8.46, 33.62], [-1.78, 5.75, 33.85], [-0.9, 3.99, 48.24], [-7.12, 3.08, 48.46], [-7.11, 3.1, 46.44], [-8.0, 4.87, 46.45], [-0.02, 2.21, 46.46], [-7.12, 3.09, 44.45], [-0.9, 3.98, 44.27], [-8.0, 4.87, 42.44], [-0.01, 2.21, 42.44], [-7.11, 3.09, 42.29], [-8.0, 4.86, 40.27], [-0.02, 2.21, 40.28], [-0.9, 3.98, 40.17], [-7.12, 3.1, 38.1], [-8.0, 4.87, 38.07], [-0.02, 2.21, 38.1], [-0.89, 3.99, 36.13], [-7.99, 4.84, 35.77], [-0.01, 2.21, 35.88], [-7.05, 3.08, 33.74], [-8.04, 4.83, 33.62], [-0.02, 2.21, 33.84]], "relaxed_positions_A": [[-8.87, 6.66, 7.54], [-2.3, 6.66, 8.74], [-0.0, 4.45, 8.71], [-2.13, 2.22, 8.74], [-0.0, 8.86, 8.7], [-2.22, 4.44, 10.32], [-6.65, 4.44, 10.32], [-4.44, 4.43, 11.89], [-2.21, 2.22, 11.89], [-0.0, 4.44, 11.89], [-2.23, 6.65, 11.89], [0.0, 6.65, 13.47], [0.0, 2.22, 13.47], [-6.65, 2.22, 15.04], [0.0, 4.44, 15.04], [-2.22, 2.22, 15.04], [-8.87, 0.0, 15.04], [-2.22, 4.44, 16.6], [-6.65, 4.44, 16.6], [0.0, 0.0, 18.17], [-2.22, 2.22, 18.17], [0.0, 4.44, 18.17], [-6.65, 2.22, 18.17], [0.0, 6.65, 19.74], [0.0, 2.22, 19.74], [-2.22, 6.65, 21.31], [-8.87, 4.44, 21.31], [-2.22, 2.22, 21.31], [-4.44, 4.44, 21.31], [-2.22, 4.44, 22.88], [-6.65, 4.44, 22.88], [0.0, 0.0, 24.44], [-2.22, 2.22, 24.44], [0.0, 4.44, 24.44], [-6.65, 2.22, 24.44], [-8.87, 6.65, 26.01], [-8.87, 2.22, 26.01], [-6.66, 2.22, 27.55], [-0.0, 4.44, 27.61], [-6.65, 6.66, 27.56], [-8.87, 8.86, 27.61], [-2.2, 4.44, 29.15], [-6.67, 4.45, 29.13], [-0.05, 8.7, 30.83], [-2.14, 2.22, 30.64], [-8.82, 4.6, 30.84], [-2.3, 6.61, 30.67], [-0.01, 2.21, 31.94], [-4.43, 2.22, 7.54], [-6.74, 2.22, 8.74], [-4.44, 0.01, 8.71], [-6.57, 6.66, 8.74], [-4.44, 4.43, 8.7], [-6.65, 0.0, 10.32], [-2.22, 0.0, 10.32], [-0.0, 8.87, 11.89], [-6.65, 6.65, 11.89], [-4.44, 0.01, 11.89], [-6.66, 2.22, 11.89], [-4.44, 2.22, 13.47], [-4.44, 6.65, 13.47], [-2.22, 6.65, 15.04], [-4.44, 0.0, 15.04], [-6.65, 6.65, 15.04], [-4.44, 4.44, 15.04], [-6.65, 0.0, 16.6], [-2.22, 0.0, 16.6], [-4.44, 4.44, 18.17], [-6.65, 6.65, 18.17], [-4.44, 0.0, 18.17], [-2.22, 6.65, 18.17], [-4.44, 2.22, 19.74], [-4.44, 6.65, 19.74], [-6.65, 2.22, 21.31], [-4.44, 0.0, 21.31], [-6.65, 6.65, 21.31], [-8.87, 0.0, 21.31], [-6.65, 0.0, 22.88], [-2.22, 0.0, 22.88], [-4.44, 4.44, 24.44], [-6.65, 6.65, 24.44], [-4.44, 0.0, 24.44], [-2.22, 6.65, 24.44], [-4.44, 2.22, 26.01], [-4.44, 6.65, 26.01], [-2.22, 6.65, 27.56], [-4.44, 0.01, 27.59], [-2.21, 2.22, 27.55], [-4.43, 4.43, 27.59], [-6.67, 8.86, 29.15], [-2.2, 8.86, 29.13], [-4.5, 4.27, 30.73], [-6.58, 6.69, 30.66], [-4.38, 0.16, 30.74], [-6.73, 2.21, 30.64], [-4.44, 6.65, 31.94], [-8.0, 0.45, 48.22], [-5.34, 8.41, 48.43], [-5.34, 8.42, 46.42], [-6.23, 1.33, 46.43], [-7.12, 7.54, 46.43], [-5.34, 8.42, 44.43], [-8.0, 0.44, 44.25], [-6.23, 1.32, 42.42], [-7.11, 7.54, 42.42], [-5.34, 8.42, 42.27], [-6.22, 1.32, 40.25], [-7.11, 7.54, 40.25], [-8.0, 0.44, 40.15], [-5.34, 8.43, 38.08], [-6.23, 1.33, 38.1], [-7.11, 7.53, 38.09], [-8.02, 0.43, 36.1], [-6.24, 1.33, 35.89], [-7.14, 7.52, 35.87], [-5.38, 8.41, 33.82], [-6.27, 1.28, 33.83], [-7.12, 7.53, 33.8], [-4.45, 2.22, 48.22], [-1.8, 1.31, 48.43], [-1.79, 1.33, 46.42], [-2.68, 3.1, 46.43], [-3.57, 0.44, 46.43], [-1.8, 1.32, 44.43], [-4.45, 2.21, 44.25], [-2.68, 3.1, 42.42], [-3.56, 0.44, 42.42], [-1.79, 1.32, 42.27], [-2.68, 3.1, 40.25], [-3.56, 0.44, 40.25], [-4.45, 2.21, 40.15], [-1.78, 1.31, 38.07], [-2.67, 3.09, 38.1], [-3.57, 0.44, 38.07], [-4.45, 2.21, 36.09], [-2.66, 3.09, 35.89], [-3.57, 0.44, 35.83], [-1.85, 1.34, 33.71], [-2.63, 3.14, 33.83], [-3.62, 0.47, 33.69], [-6.22, 5.77, 48.22], [-3.57, 4.86, 48.43], [-3.56, 4.88, 46.42], [-4.45, 6.65, 46.43], [-5.34, 3.99, 46.43], [-3.57, 4.87, 44.43], [-6.22, 5.76, 44.25], [-4.45, 6.65, 42.42], [-5.34, 3.99, 42.42], [-3.56, 4.87, 42.27], [-4.45, 6.64, 40.25], [-5.34, 3.99, 40.25], [-6.23, 5.76, 40.15], [-3.56, 4.87, 38.08], [-4.45, 6.65, 38.09], [-5.34, 3.98, 38.07], [-6.24, 5.75, 36.09], [-4.45, 6.65, 35.9], [-5.33, 3.98, 35.84], [-3.52, 4.88, 33.82], [-4.45, 6.65, 33.84], [-5.28, 3.95, 33.7], [-2.67, 7.54, 48.22], [-0.02, 6.63, 48.43], [-0.02, 6.65, 46.42], [-0.9, 8.42, 46.43], [-1.79, 5.76, 46.43], [-0.02, 6.64, 44.43], [-2.67, 7.54, 44.25], [-0.9, 8.42, 42.42], [-1.79, 5.76, 42.42], [-0.01, 6.65, 42.27], [-0.9, 8.42, 40.25], [-1.79, 5.76, 40.25], [-2.68, 7.53, 40.15], [-0.01, 6.65, 38.08], [-0.9, 8.42, 38.06], [-1.79, 5.76, 38.09], [-2.66, 7.55, 36.09], [-0.91, 8.44, 35.72], [-1.76, 5.77, 35.87], [-0.02, 6.65, 33.72], [-0.85, 8.46, 33.61], [-1.78, 5.76, 33.81], [-0.9, 4.0, 48.22], [-7.12, 3.09, 48.43], [-7.11, 3.1, 46.42], [-8.0, 4.87, 46.43], [-0.02, 2.22, 46.43], [-7.12, 3.09, 44.43], [-0.9, 3.99, 44.25], [-8.0, 4.87, 42.42], [-0.01, 2.21, 42.42], [-7.11, 3.1, 42.27], [-8.0, 4.87, 40.25], [-0.02, 2.21, 40.25], [-0.9, 3.99, 40.15], [-7.12, 3.11, 38.07], [-8.0, 4.88, 38.06], [-0.01, 2.21, 38.09], [-0.88, 4.0, 36.1], [-7.99, 4.86, 35.72], [-0.01, 2.21, 35.86], [-7.05, 3.08, 33.71], [-8.05, 4.84, 33.6], [-0.01, 2.21, 33.81]], "largest_force_eV_per_A": 0.017}, "notes_on_the_results": {"warnings": ["HoNiSb's bare levels, and so the dipole, are those of its partly filled plane, and may be far from a real surface's. So may the line-up, where the crystals hardly bond."]}, "run_times": ["structure search with the learned potential PET-MAD and D3 (206 atoms): 455 s on 16 vCPUs (AMD EPYC).", "r²SCAN+rVV10 potentials and edges of a bulk crystal in our DFT code (3 atoms): 6 s on 16 vCPUs (AMD EPYC).", "HSE06 band edges of a bulk crystal in our DFT code (3 atoms): 23 s on 16 vCPUs (AMD EPYC).", "r²SCAN+rVV10 relaxation of a slab in our DFT code, 4 runs (110 to 206 atoms): 306 to 7,486 s each on 16 vCPUs (AMD EPYC).", "r²SCAN+rVV10 single point of a slab in our DFT code (206 atoms): 12,327 s on 60 vCPUs (Intel Xeon).", "r²SCAN+rVV10 relaxation of a slab in our DFT code, 2 runs (96 to 206 atoms): 270 to 594 s each on 16 vCPUs (AMD EPYC, Intel Xeon).", "r²SCAN+rVV10 single point of a slab in our DFT code (96 atoms): 237 s on 16 vCPUs (AMD EPYC).", "r²SCAN+rVV10 single point of a slab in our DFT code, 2 runs (110 atoms): 310 to 510 s each on 16 vCPUs (AMD EPYC).", "r²SCAN+rVV10 single point of a slab in our DFT code (206 atoms): 453 s on 60 vCPUs (AMD EPYC)."]}